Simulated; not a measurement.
{"series": "Reactions with CF3 in the gas: abstraction, at a precursor's H", "what_changes": "the precursor, which may be a fragment of one or the product of its earlier exchanges, and may never have been made", "about": "These values are gathered from the members' own records, and the series may have further members that aren't given here. A pair of members is compared in the methods that have both. The methods disagree on it if two put it in opposite orders, each by more than any stated margin, and it's otherwise too close to tell if one is within that margin. Signs are counted likewise. A percentage is null where the mean size is within the margin. Agreement between methods doesn't show that they're right.", "quantities": [{"quantity": "the reaction's enthalpy at 298 K, in kJ/mol", "methods_and_checks": ["Single points in def2-TZVPD in PySCF, on ωB97X-D3(BJ) structures (or in a few cases ωB97X-V's) that the learned potential OrbMol-v2 proposed, with harmonic thermal terms. Each is one reaction of free molecules in the gas, which was listed by rule, and the pair may react faster in another way. Against measurements on small molecules, ωB97M-V missed three of our five marks. Its reaction enthalpies are off by 7 kJ/mol on average (8%) in 27 cases with no transition metal, which passed, and by 20 (24%) in 14 with one, which missed. Its 16 rates of abstraction are off threefold on average, which passed. Its 12 other rates are off twentyfold, and their changes between like cases by 106%, which missed. The worst are its only two of transition metals: Ti(NMe2)4 with NH3 is ten million times too slow, for no known reason, and Fe(CO)4 with H2, which changes spin, 20,000 times too fast. Its 20 activation energies are off by 7 kJ/mol (42%), which missed. In that order CCSD(T), which lacks that Ti case, is off by 6%, 16%, elevenfold, eightfold and 21%. Four more cases have no calculated rate. Nearly all the rates are of silanes and germanes, and none is of Mo, W, Ru, Rh or Ir, nor of an exchange between centres, a silylation, an addition to an oxo or a transfer of O."], "members": [{"member": "AlH(CH3)2 + CF3 → Al(CH3)2 + CHF3", "ωB97M-V": -81.7, "PW6B95-D3(BJ)": -85.5, "PBE0-D3(BJ)": -88.9, "r²SCAN-D4": -79.5}, {"member": "GeH4 + CF3 → GeH3 + CHF3", "ωB97M-V": -90.4, "PW6B95-D3(BJ)": -80.7, "PBE0-D3(BJ)": -80.5, "r²SCAN-D4": -73.9}, {"member": "RhH(CO)4 + CF3 → Rh(CO)4 + CHF3", "note": "Its own record has doubts.", "ωB97M-V": -157.1, "PW6B95-D3(BJ)": -162.8, "PBE0-D3(BJ)": -154.3, "r²SCAN-D4": -141.9}, {"member": "SiH(CH3)3 + CF3 → Si(CH3)3 + CHF3", "ωB97M-V": -45.4, "PW6B95-D3(BJ)": -46.7, "PBE0-D3(BJ)": -50.2, "r²SCAN-D4": -43.4}, {"member": "SiH2Cl2 + CF3 → SiHCl2 + CHF3", "ωB97M-V": -59.2, "PW6B95-D3(BJ)": -60.3, "PBE0-D3(BJ)": -61.6, "r²SCAN-D4": -56.3}, {"member": "SiH2I2 + CF3 → SiHI2 + CHF3", "ωB97M-V": -78.4, "PW6B95-D3(BJ)": -81.5, "PBE0-D3(BJ)": -80.9, "r²SCAN-D4": -76.0}, {"member": "SiH3N(CH3)2 + CF3 → SiH2N(CH3)2 + CHF3", "ωB97M-V": -70.3, "PW6B95-D3(BJ)": -71.4, "PBE0-D3(BJ)": -73.0, "r²SCAN-D4": -67.8}, {"member": "SiHCl3 + CF3 → SiCl3 + CHF3", "ωB97M-V": -56.9, "PW6B95-D3(BJ)": -59.6, "PBE0-D3(BJ)": -60.2, "r²SCAN-D4": -55.6}, {"member": "TaH3Cp2 + CF3 → TaH2Cp2 + CHF3 (Cp is cyclopentadienyl, C5H5)", "note": "Its own record has doubts.", "ωB97M-V": -186.1, "PW6B95-D3(BJ)": -172.5, "PBE0-D3(BJ)": -169.8, "r²SCAN-D4": -160.4}, {"member": "WH2Cp2 + CF3 → WHCp2 + CHF3 (Cp is cyclopentadienyl, C5H5)", "note": "Its own record has doubts.", "ωB97M-V": -142.4, "PW6B95-D3(BJ)": -130.3, "PBE0-D3(BJ)": -128.9, "r²SCAN-D4": -119.5}], "agreement": {"margin": 4.0, "all methods": {"on_each_member's_sign": {"agree": 10, "disagree": 0}, "on_each_pair's_order": {"agree": 41, "disagree": 1, "too_close_to_tell": 3}}, "PW6B95-D3(BJ) against ωB97M-V": {"on_each_member's_sign": {"agree": 10, "disagree": 0}, "on_each_pair's_order": {"agree": 41, "disagree": 1, "too_close_to_tell": 3}, "mean_difference": 1.66, "mean_absolute_difference_as_percent_of_the_mean_size": 5.6, "mean_absolute_difference_in_changes_between_members_as_percent_of_their_mean_size": 14.5}, "PBE0-D3(BJ) against ωB97M-V": {"on_each_member's_sign": {"agree": 10, "disagree": 0}, "on_each_pair's_order": {"agree": 41, "disagree": 1, "too_close_to_tell": 3}, "mean_difference": 1.96, "mean_absolute_difference_as_percent_of_the_mean_size": 6.8, "mean_absolute_difference_in_changes_between_members_as_percent_of_their_mean_size": 17.3}, "r²SCAN-D4 against ωB97M-V": {"on_each_member's_sign": {"agree": 10, "disagree": 0}, "on_each_pair's_order": {"agree": 41, "disagree": 1, "too_close_to_tell": 3}, "mean_difference": 9.36, "mean_absolute_difference_as_percent_of_the_mean_size": 9.7, "mean_absolute_difference_in_changes_between_members_as_percent_of_their_mean_size": 19.5}}}, {"quantity": "the enthalpy of the fastest path's highest saddle over the free reactants at 298 K, in kJ/mol", "methods_and_checks": ["Single points in def2-TZVPD in PySCF, on ωB97X-D3(BJ) structures (or in a few cases ωB97X-V's) that the learned potential OrbMol-v2 proposed, with harmonic thermal terms. Each is one reaction of free molecules in the gas, which was listed by rule, and the pair may react faster in another way. Against measurements on small molecules, ωB97M-V missed three of our five marks. Its reaction enthalpies are off by 7 kJ/mol on average (8%) in 27 cases with no transition metal, which passed, and by 20 (24%) in 14 with one, which missed. Its 16 rates of abstraction are off threefold on average, which passed. Its 12 other rates are off twentyfold, and their changes between like cases by 106%, which missed. The worst are its only two of transition metals: Ti(NMe2)4 with NH3 is ten million times too slow, for no known reason, and Fe(CO)4 with H2, which changes spin, 20,000 times too fast. Its 20 activation energies are off by 7 kJ/mol (42%), which missed. In that order CCSD(T), which lacks that Ti case, is off by 6%, 16%, elevenfold, eightfold and 21%. Four more cases have no calculated rate. Nearly all the rates are of silanes and germanes, and none is of Mo, W, Ru, Rh or Ir, nor of an exchange between centres, a silylation, an addition to an oxo or a transfer of O."], "members": [{"member": "AlH(CH3)2 + CF3 → Al(CH3)2 + CHF3", "ωB97M-V": 2.0, "PW6B95-D3(BJ)": -0.4, "PBE0-D3(BJ)": -2.5, "r²SCAN-D4": -10.6}, {"member": "GeH4 + CF3 → GeH3 + CHF3", "ωB97M-V": 8.8, "PW6B95-D3(BJ)": 4.8, "PBE0-D3(BJ)": 0.7, "r²SCAN-D4": -0.5}, {"member": "RhH(CO)4 + CF3 → Rh(CO)4 + CHF3", "note": "Its own record has doubts.", "ωB97M-V": -3.5, "PW6B95-D3(BJ)": -4.0, "PBE0-D3(BJ)": -5.9, "r²SCAN-D4": -8.3}, {"member": "SiH(CH3)3 + CF3 → Si(CH3)3 + CHF3", "ωB97M-V": 13.9, "PW6B95-D3(BJ)": 8.7, "PBE0-D3(BJ)": 2.9, "r²SCAN-D4": 2.8}, {"member": "SiH2Cl2 + CF3 → SiHCl2 + CHF3", "ωB97M-V": 19.6, "PW6B95-D3(BJ)": 14.0, "PBE0-D3(BJ)": 7.6, "r²SCAN-D4": 6.5}, {"member": "SiH2I2 + CF3 → SiHI2 + CHF3", "ωB97M-V": 11.8, "PW6B95-D3(BJ)": 5.5, "PBE0-D3(BJ)": 0.0, "r²SCAN-D4": -1.8}, {"member": "SiH3N(CH3)2 + CF3 → SiH2N(CH3)2 + CHF3", "ωB97M-V": 10.6, "PW6B95-D3(BJ)": 4.3, "PBE0-D3(BJ)": -0.5, "r²SCAN-D4": -2.6}, {"member": "SiHCl3 + CF3 → SiCl3 + CHF3", "ωB97M-V": 19.5, "PW6B95-D3(BJ)": 13.6, "PBE0-D3(BJ)": 7.1, "r²SCAN-D4": 5.7}, {"member": "WH2Cp2 + CF3 → WHCp2 + CHF3 (Cp is cyclopentadienyl, C5H5)", "note": "Its own record has doubts.", "ωB97M-V": -13.4, "PW6B95-D3(BJ)": -13.8, "PBE0-D3(BJ)": -13.7, "r²SCAN-D4": -16.1}], "agreement": {"margin": 4.0, "all methods": {"on_each_member's_sign": {"agree": 3, "disagree": 0, "too_close_to_tell": 6}, "on_each_pair's_order": {"agree": 23, "disagree": 0, "too_close_to_tell": 13}}, "PW6B95-D3(BJ) against ωB97M-V": {"on_each_member's_sign": {"agree": 7, "disagree": 0, "too_close_to_tell": 2}, "on_each_pair's_order": {"agree": 28, "disagree": 0, "too_close_to_tell": 8}, "mean_difference": -4.07, "mean_absolute_difference_as_percent_of_the_mean_size": 35.5, "mean_absolute_difference_in_changes_between_members_as_percent_of_their_mean_size": 21.8}, "PBE0-D3(BJ) against ωB97M-V": {"on_each_member's_sign": {"agree": 3, "disagree": 0, "too_close_to_tell": 6}, "on_each_pair's_order": {"agree": 25, "disagree": 0, "too_close_to_tell": 11}, "mean_difference": -8.18, "mean_absolute_difference_as_percent_of_the_mean_size": 71.4, "mean_absolute_difference_in_changes_between_members_as_percent_of_their_mean_size": 41.6}, "r²SCAN-D4 against ωB97M-V": {"on_each_member's_sign": {"agree": 3, "disagree": 0, "too_close_to_tell": 6}, "on_each_pair's_order": {"agree": 26, "disagree": 0, "too_close_to_tell": 10}, "mean_difference": -10.5, "mean_absolute_difference_as_percent_of_the_mean_size": 91.4, "mean_absolute_difference_in_changes_between_members_as_percent_of_their_mean_size": 35.4}}}]}